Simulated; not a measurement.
{"title": "Diffusion of Pd through ZrB₂, as an interstitial", "series": ["Guests in ZrB₂, between the sites", "Pd in conducting borides, oxides and phosphides, between the sites"], "method": "Plane-wave PAW DFT in our DFT code, in a neutral periodic cell of the ideal crystal, of fixed size, at 0 K, with no zero-point energy or spin–orbit coupling. The learned potentials PET-MAD-S 1.6 and PET-OMat-S 1.0 proposed starting structures, and give none of the values. r²SCAN relaxed them with quicker settings: a 2×2×2 k-mesh, a smearing of 0.2 eV, coarser grids, larger cores for a host's late metals, and plane waves that fade out around 390 eV. r²SCAN's energies are single points at those structures, on a 5×5×5 mesh (interpolated from a coarser one) with that cutoff at 390 eV and a search for lower electronic and magnetic states, and are extrapolated from a smearing of 0.1 eV to none. PBEsol, RPBE and optB86b-vdW gave single points on the coarse mesh, with spin only where r²SCAN has moments and with those structures stretched to each one's own lattice, and take r²SCAN's correction for the mesh.", "search": "As the barrier was high, each potential led a search of its own. In the one that is kept, the potential found 16 forms and tried 95 paths between them. Over both, r²SCAN made 77 relaxations, screened the saddles that could matter by single points, and made 57 climbing-image elastic bands, from bent starts. No saddle's vibrations were calculated. The search lets the guest push out a host atom that stays near, but adds no other defect to the ideal crystal. This is diffusion through the perfect lattice, while in a real film grain boundaries are often much faster.", "definitions": "The migration barrier is the highest saddle of the lowest path found on which the guest can travel without end, over the defect's lowest form. The highest saddle over the guest's own element is the solution energy plus the barrier. The guest comes from face-centred cubic Pd. A relaxation volume is by how much the defect would swell the crystal at a fixed shape (which the bulk modulus also assumes), and directions are on the conventional cell's three axes.", "known_errors": "Interstitials' barriers in compounds haven't been checked against measurements. In tests, a final mesh 1.6 times as dense moved 9 barriers by 0.01 eV on average (0.4% of their size, and 0.03 eV at most), and 21 vacancies' formation energies by 0.03 eV on average (1.4% of their size, and 0.13 eV at most). Cells of twice the size moved 14 barriers by 0.09 eV on average (3.0% of their size, and 0.39 eV at most), and 12 vacancies' formation energies by 0.07 eV on average (2.3% of their size, and 0.29 eV at most). VASP in our DFT code's place moved 7 barriers by 0.01 eV on average (0.3% of their size, and 0.02 eV at most), and 4 vacancies' formation energies by 0.01 eV on average (0.3% of their size, and 0.02 eV at most). The search can miss a lower path or form. Of 53 routes that a test searched again, twice as hard and with other potentials, 4 ended with a saddle or a resting form over 0.1 eV lower, and 2 with one that much higher, by up to 23% of the barrier. ", "host": {"name": "ZrB₂", "structure": "AlB₂ type", "space_group": "P6/mmm (191)", "r²SCAN lattice constants, Å": [3.168, 3.168, 3.551], "r²SCAN bulk modulus, GPa": 243, "supercell": "192 sites, at least 12.67 Å from their images", "formation energy, eV per atom": {"r²SCAN": -1.07, "PBEsol": -1.08, "RPBE": -1.0, "optB86b-vdW": -1.05}, "r²SCAN mean Bader charges, e": {"Zr": 1.65, "B": -0.83}, "r²SCAN chemical potentials, in eV from the pure elements'": {"Zr-rich": {"Zr": 0.0, "B": -1.6}, "B-rich": {"Zr": -3.2, "B": 0.0}}}, "values": {"migration barrier, eV": {"r²SCAN": 3.37, "PBEsol": 3.21, "RPBE": 3.3, "optB86b-vdW": 3.28}, "solution energy, eV": {"r²SCAN": 7.55, "PBEsol": 7.7, "RPBE": 7.43, "optB86b-vdW": 7.54}, "highest saddle over the guest's own element, eV": {"r²SCAN": 10.91, "PBEsol": 10.91, "RPBE": 10.73, "optB86b-vdW": 10.82}, "directions": "That barrier is for travel within the (0 0 1) plane or any equivalent.", "migration barrier in all three dimensions (an upper bound), eV": {"r²SCAN": 3.49, "PBEsol": 3.41, "RPBE": 3.37, "optB86b-vdW": 3.44}, "with the guest never resting on a host atom's site": {"lowest such form over the lowest of all, eV": {"r²SCAN": 3.02, "PBEsol": 2.87, "RPBE": 2.95, "optB86b-vdW": 2.93}, "migration barrier from that form, eV": {"r²SCAN": 0.35, "PBEsol": 0.35, "RPBE": 0.35, "optB86b-vdW": 0.35}}, "agreement": "r²SCAN, PBEsol, RPBE and optB86b-vdW put the migration barrier from 3.21 to 3.37 eV, a spread of 5% of r²SCAN's value."}, "rates": {"about": "Each is log₁₀ of a rate in s⁻¹, as ν exp(−E/kT) with that functional's energy. ν is 1.9 THz, the frequency in a sine-shaped well of the limiting hop's r²SCAN height, length and mass. That leaves out the entropy and the number of equivalent hops, which can add two or more decades, and an error of 0.1 eV is 0.75 decades at 400 °C.", "one interstitial's passages over the highest saddle": {"100 °C": {"r²SCAN": -33.2, "PBEsol": -31.1, "RPBE": -32.3, "optB86b-vdW": -32.0}, "400 °C": {"r²SCAN": -13.0, "PBEsol": -11.8, "RPBE": -12.4, "optB86b-vdW": -12.3}, "800 °C": {"r²SCAN": -3.6, "PBEsol": -2.8, "RPBE": -3.2, "optB86b-vdW": -3.1}}}, "the lowest form, in r²SCAN": {"form": "The guest is on a site of B, 0.07 Å from its centre. Empty or shared site: B (1.8 Å from the guest). An atom of B (2.1 Å from the guest) lies off the sites, 1.45 Å from an atom of B. An atom of B (2.1 Å from the guest) lies off the sites, 1.45 Å from an atom of B.", "guest's nearest atoms' distances, Å": {"B": [2.07, 2.07, 2.07, 2.07], "Zr": [2.66, 2.66, 2.68, 2.68, 2.68, 2.68]}, "guest's moment, μB": 0.0, "relaxation volume, Å³": 27.7, "atoms around the guest (x y z from it, Å)": "B -2.04 0.34 0.00; B -1.31 1.60 0.00; B 1.81 1.00 0.00; B 0.04 -2.07 0.00; Zr 1.68 -0.97 1.83; Zr 1.68 -0.97 -1.83; Zr -1.59 -1.05 1.87; Zr 0.11 1.91 -1.88; Zr 0.11 1.91 1.87; Zr -1.59 -1.05 -1.88; B -1.55 -2.86 0.00; B 1.70 2.77 0.00; B 3.26 -0.01 0.00; B 1.64 -2.82 0.00; B -3.41 -0.30 0.00; B -1.44 3.10 0.00"}, "the highest saddle, in r²SCAN": {"on a hop in which": "the guest moves 2.13 Å", "guest's nearest atoms' distances, Å": {"B": [1.91, 2.28, 2.34, 2.34, 2.39], "Zr": [2.26, 2.29, 2.29]}, "guest's Bader charge, e": -0.75, "guest's Bader volume, Å³": 13.7, "guest's moment, μB": 0.0, "relaxation volume, Å³": 26.1, "atoms around the guest (x y z from it, Å)": "B 0.00 0.06 1.91; Zr 0.00 -2.20 -0.51; B 0.00 0.05 -2.28; Zr 1.90 1.16 -0.51; Zr -1.91 1.16 -0.51; B -1.60 -0.87 1.46; B 1.60 -0.87 1.47; B 0.00 1.89 1.46; B -1.59 -0.87 -2.23; B 1.59 -0.87 -2.23; B 0.00 1.90 -2.23; B -1.58 -2.71 1.39; B 1.59 -2.71 1.39; B -3.18 0.05 1.39; B 3.18 0.05 1.38"}, "path": {"about": "Energies here are r²SCAN's with the quicker settings, over form A, which is the lowest with the final ones. These hops can be repeated without end, and each round advances the guest by 1.58 Å along [0 1 0] on average.", "forms": {"A": {"energy, eV": 0.0, "form": "The guest is on a site of B, 0.07 Å from its centre. Empty or shared site: B (1.8 Å from the guest). An atom of B (2.1 Å from the guest) lies off the sites, 1.45 Å from an atom of B. An atom of B (2.1 Å from the guest) lies off the sites, 1.45 Å from an atom of B."}, "B": {"energy, eV": 3.12, "form": "The guest lies off the sites, 1.4 Å from the nearest."}}, "hops": [{"from": "B", "to": "B", "in which": "the guest moves 2.13 Å", "top, eV": 3.45}]}, "run_times": ["r²SCAN relaxation of the perfect supercell, in our DFT code (192 atoms): 78 s on 16 vCPUs (AMD EPYC).", "r²SCAN single points at the full cutoff, on the fine mesh with a search for lower electronic states, and on the coarse mesh, in our DFT code (192 atoms): 706 s on 16 vCPUs (Intel Xeon).", "single points in PBEsol, RPBE, optB86b-vdW, in our DFT code (192 atoms): 275 s on 8 vCPUs (AMD EPYC).", "relaxations of a reference crystal or molecule in each functional, in our DFT code, 8 runs (1 to 36 atoms): 6 to 49 s each on 8 vCPUs (AMD EPYC, Intel Xeon).", "a search for forms and paths with the learned potential PET-OMat-S 1.0, which only proposes structures (193 atoms): 2,717 s on 8 vCPUs (AMD EPYC).", "a stretch of the search for the lowest path, which is many r²SCAN relaxations and elastic bands, in our DFT code, 2 runs (193 atoms): 697 to 1,587 s each on one H100.", "a search for forms and paths with the learned potential PET-MAD-S 1.6, which only proposes structures (193 atoms): 5,351 s on 8 vCPUs (Intel Xeon).", "r²SCAN single points at the full cutoff, on the fine mesh with a search for lower electronic states, and on the coarse mesh, in our DFT code, 4 runs (193 atoms): 31 to 34 s each on one H100.", "single points in PBEsol, RPBE, optB86b-vdW, in our DFT code (193 atoms): 27 s on one H100."]}